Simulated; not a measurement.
{"material": "Pnma Ba₃GeO(010) on Pmc2₁ AlGaN₂(100) [wurtzite (11-20)]", "family": "junctions of semiconductors and insulators", "design": {"substrate": "AlGaN2", "film": "Ba3GeO", "fit": 1}, "method": "One abrupt interface between two stoichiometric slabs in vacuum, at 0 K, with the film strained to the substrate. Indices are on the axes of each space group's standard setting. Each crystal was relaxed beforehand in r²SCAN+rVV10 in VASP. The learned potential PET-MAD ranked its faces and endings, and with D3 chose the arrangement, and but for magnetic metals and some other magnets set the film's thinning and inner displacements and each slab's far face, which DFT holds as they are. r²SCAN+rVV10 in our DFT code (PAW, 480 eV, dipole correction) relaxed up to 6 Å on each side of the interface, and the same atoms of each slab alone, for up to three pairs of endings. The values are those of the pair with the highest work of separation less the cost of its two cuts, which is the potential's less what the bare slabs gain in DFT. Band edges are those of the unstrained bulk crystals in HSE06, plus any spin–orbit shift from r²SCAN in VASP, lined up by the atoms' potentials in each slab's middle, and followed to the interface along any field there.", "check_against_measurements": {"summary": "The valence offsets were compared with published measurements on 103 pairs, whatever face was measured, and the conduction offsets on 40, many of them derived from measured gaps. They were 0.91 and 0.93 eV off (root mean square). Half of the valence offsets were within 0.38 eV, but 19 missed by over 1 eV, and the worst by 3.9 eV. Sorted afterwards, those with a face that is said to be made neutral by a partly filled plane, or with a warning of a field, did no better than predicting no change, and those with a gap of over 6 eV were about 1.2 eV off. The work and the dipole are unchecked. About a fifth of the library was added after this comparison: most of its magnets, ordered alloys and semimetals, every crystal of over 24 atoms, and those with Pr, Nd or a noble gas.", "properties": {"valence offset": {"bar": "missed, with a mean error in a change of 0.92 eV, against a bar of 0.35 and 1.76 for predicting no change", "least_change_taken_as_resolved": "0.95 eV"}, "conduction offset": {"bar": "missed, with a mean error in a change of 0.70 eV, against a bar of 0.35 and 1.42 for predicting no change", "least_change_taken_as_resolved": "0.95 eV"}}}, "warnings": ["Under this face, AlGaN₂'s ordered cell has planes with unlike shares of Ga and Al, where a random alloy's are alike. So its bare levels and the values belong to this ordering and ending, and needn't be the alloy's.", "AlGaN₂ is a small ordered cell, which stands for a crystal whose mixed atoms are usually disordered. Its gap and band edges may differ from a random one's by a few tenths of an eV.", "Nothing tests how far the two crystals would react in time, or whether this interface could be grown. Other faces, endings or oxygen contents can give very different values."], "caution": "Some of these results are doubtful; see the notes after them.", "substrate": {"formula": "AlGaN2", "space_group": "Pmc2_1", "lattice_lengths_A": [3.141, 5.435, 5.088], "face": "(100)", "cells_in_the_ending": 1, "outer_planes_before_relaxing": "Al₂N₂, Ga₂N₂ at 1.6 Å", "on_the_relaxed_bare_face": "each element's outermost atom lies at a depth of 0.0 Å for N, 0.2 Å for Al and 1.5 Å for Ga", "hse06_gap_eV": 4.39, "r2scan_rvv10_gap_without_spin_orbit_coupling_eV": 3.55, "spin_orbit_coupling_included": true, "bare_ionisation_energy_eV": 6.69, "bare_electron_affinity_eV": 2.3}, "film": {"formula": "Ba3GeO", "space_group": "Pnma", "lattice_lengths_A": [7.586, 10.701, 7.507], "face": "(010)", "cells_in_the_ending": 1, "outer_planes_before_relaxing": "O, Ba₂ at 0.4 Å, Ba₂Ge₂ at 2.7 Å (the cut goes through a plane of O₂, and leaves it partly filled, with O)", "on_the_relaxed_bare_face": "each element's outermost atom lies at a depth of 0.0 Å for O, 0.2 Å for Ba and 2.4 Å for Ge", "note": "The lattice lengths are the unstrained crystal's, and the bare levels the strained film's.", "hse06_gap_eV": 0.58, "r2scan_rvv10_gap_without_spin_orbit_coupling_eV": 0.47, "spin_orbit_coupling_included": true, "bare_ionisation_energy_eV": 1.97, "bare_electron_affinity_eV": 1.39}, "fit": "1 cell of Ba₃GeO(010) on 2 of AlGaN₂(100), with [100] along [01-1], in 55.3 Å² and 146 atoms; the film is strained by +1.9% and −4.7% in the plane and +1.2% along its normal", "values": {"valence_offset_eV": 3.31, "conduction_offset_eV": -0.5, "work_of_separation_J_per_m2": 1.26, "shortest_distance_across_A": 1.77, "interface_dipole_eV": -1.41, "alignment": "straddling (type I), with the lower conduction edge in Ba₃GeO and the higher valence edge in Ba₃GeO"}, "standard_errors": {"valence_offset_eV": 0.39, "conduction_offset_eV": 0.39, "interface_dipole_eV": 0.53, "shortest_distance_across_A": 0.06}, "definitions": {"valence_offset_eV": "The film's valence edge less the substrate's.", "conduction_offset_eV": "The film's conduction edge less the substrate's.", "work_of_separation_J_per_m2": "The energy to part the interface into two relaxed slabs, with the film still strained.", "shortest_distance_across_A": "The shortest distance between an atom of the substrate and one of the film.", "interface_dipole_eV": "How far joining raises the film's levels against the substrate's, from where a common vacuum level puts them.", "standard_errors": "Rough allowances for tied endings, a field in a slab, charge in r²SCAN's bands or a semimetal's gap on the k-mesh. They aren't statistical, and leave out the method's own error."}, "search": ["the learned potential PET-MAD, with D3's dispersion, relaxed 32 placings of 2 pairs of endings, and has a work of separation of 1.45 J/m² for this one", "AlGaN₂ ends, before relaxing and in one cell of its face, in Al₂N₂, Ga₂N₂ at 1.6 Å", "Ba₃GeO ends, before relaxing and in one cell of its face, in O, Ba₂ at 0.4 Å, Ba₂Ge₂ at 2.7 Å (the cut goes through a plane of O₂, and leaves it partly filled, with O)", "AlGaN₂'s indices are on its ordered cell's axes, and its (100) is the (11-20) face of its parent wurtzite"], "other_endings": ["in the same DFT with AlGaN₂ ending in Ga₂N₂, Al₂N₂ at 1.6 Å, which ranks 0.01 J/m² behind: valence offset +2.53 eV, conduction offset −1.28 eV, dipole −2.47 eV and work of separation 1.25 J/m², with a bare ionisation energy of 6.97 eV for AlGaN₂ and O–Ga nearest across (its joined cell's furthest atom, of Ba, moved 1.74 Å; less sure, for next to no gap in the joined cell, states deep in a bare slab's gap and a rearranged joined cell)", "another pair of endings ties with the first, in this ranking or in the potential's alone, so its values could have come first"], "bonding": "shortest distance across 1.77 Å (O–Al, the film's atom first); contacts within 1.17 times their covalent radii and 0.7 Å of both atoms' shortest: O–Al 1.8 per nm² at 1.77 Å, Ba–N 5.4 per nm² at 2.75–3.33 Å, Ba–Al 3.6 per nm² at 3.14–3.28 Å", "structure": {"cell_A": [[5.088, 5.435, 0.0], [-5.088, 5.435, 0.0], [0.0, 0.0, 60.48]], "symbols": "Ga Ga N N Al Al N N Ga Ga N N Al Al N N Ga Ga N N Al Al N N Ga Ga N N Al Al N N Ga Ga N N Al Al N N Ga Ga N N Al Al N N Ga Ga N N Al Al N N Ga Ga N N Al Al N N Ga Ga N N Al Al N N Ga Ga N N Al Al N N Ga Ga N N Al Al N N Ga Ga N N Al Al N N O Ba Ba Ba Ba Ge Ge Ba Ba O O Ba Ba Ba Ba Ge Ge Ba Ba O O Ba Ba Ba Ba Ge Ge Ba Ba O O Ba Ba Ba Ba Ge Ge Ba Ba O O Ba Ba Ba Ba Ge Ge Ba Ba O", "substrate_atoms": 96, "positions_from_the_learned_potential_A": [[-0.12, 10.13, 7.49], [-2.66, 6.17, 7.49], [3.16, 4.48, 7.31], [0.62, 0.95, 7.31], [2.54, 3.6, 8.82], [0.0, 7.27, 8.82], [0.66, 3.59, 8.84], [-1.88, 7.28, 8.84], [-0.0, 9.96, 10.44], [-2.55, 6.34, 10.44], [3.12, 4.48, 10.42], [0.58, 0.95, 10.42], [2.54, 3.62, 11.99], [-0.0, 7.25, 11.99], [0.65, 3.58, 11.99], [-1.89, 7.29, 11.99], [-0.0, 9.95, 13.56], [-2.55, 6.35, 13.56], [3.12, 4.49, 13.56], [0.58, 0.94, 13.56], [2.54, 3.62, 15.13], [-0.0, 7.25, 15.13], [0.66, 3.58, 15.13], [-1.89, 7.29, 15.13], [-0.0, 9.95, 16.7], [-2.55, 6.35, 16.7], [3.12, 4.49, 16.7], [0.58, 0.94, 16.7], [2.54, 3.62, 18.27], [-0.0, 7.25, 18.27], [0.66, 3.58, 18.27], [-1.89, 7.29, 18.27], [0.0, 9.96, 19.82], [-2.56, 6.35, 19.81], [3.14, 4.5, 19.84], [0.58, 0.95, 19.88], [2.53, 3.61, 21.34], [-0.01, 7.25, 21.36], [0.65, 3.59, 21.45], [-1.9, 7.27, 21.43], [-0.0, 10.01, 23.01], [-2.59, 6.29, 22.96], [3.13, 4.46, 22.97], [0.56, 0.98, 23.08], [2.28, 3.3, 24.1], [-0.14, 7.46, 24.25], [0.62, 3.64, 24.61], [-1.89, 7.25, 24.59], [-0.12, 4.7, 7.49], [2.42, 6.17, 7.49], [-1.93, 4.48, 7.31], [0.62, 6.38, 7.31], [-2.54, 3.6, 8.82], [0.0, 1.84, 8.82], [0.66, 9.02, 8.84], [3.2, 7.28, 8.84], [-0.0, 4.53, 10.44], [2.54, 6.34, 10.44], [-1.97, 4.48, 10.42], [0.58, 6.39, 10.42], [-2.55, 3.62, 11.99], [-0.0, 1.82, 11.99], [0.65, 9.02, 11.99], [3.19, 7.29, 11.99], [-0.0, 4.52, 13.56], [2.54, 6.35, 13.56], [-1.96, 4.49, 13.56], [0.58, 6.38, 13.56], [-2.54, 3.62, 15.13], [-0.0, 1.82, 15.13], [0.66, 9.02, 15.13], [3.2, 7.29, 15.13], [-0.0, 4.52, 16.7], [2.54, 6.35, 16.7], [-1.96, 4.49, 16.7], [0.58, 6.38, 16.7], [-2.54, 3.62, 18.27], [-0.0, 1.82, 18.27], [0.66, 9.02, 18.27], [3.2, 7.29, 18.27], [0.0, 4.52, 19.83], [2.55, 6.35, 19.82], [-1.96, 4.5, 19.84], [0.59, 6.37, 19.84], [-2.55, 3.6, 21.34], [-0.01, 1.82, 21.44], [0.64, 9.03, 21.45], [3.18, 7.27, 21.44], [-0.02, 4.52, 23.03], [2.53, 6.29, 22.98], [-1.98, 4.47, 22.98], [0.57, 6.38, 22.97], [-2.72, 3.26, 24.14], [-0.09, 1.92, 24.7], [0.65, 9.04, 24.62], [3.15, 7.17, 24.59], [0.64, 1.86, 53.17], [-2.17, 7.46, 53.0], [0.11, 10.5, 53.03], [0.96, 7.28, 50.74], [-0.07, 2.9, 51.03], [-2.47, 5.04, 50.8], [2.89, 4.68, 50.73], [0.11, 10.49, 48.5], [-2.16, 7.39, 48.57], [0.47, 7.64, 48.18], [0.39, 2.3, 48.06], [0.79, 4.99, 47.69], [-2.11, 2.68, 47.65], [-0.01, 8.02, 45.38], [0.73, 1.83, 45.38], [-1.94, 5.08, 45.37], [3.11, 5.19, 45.38], [-2.11, 2.67, 43.1], [0.79, 4.99, 43.06], [0.43, 2.27, 42.67], [0.43, 7.7, 42.67], [-2.11, 7.3, 42.24], [0.08, 10.43, 42.28], [0.87, 7.39, 39.96], [0.14, 2.72, 39.96], [-2.28, 4.9, 39.96], [2.85, 4.79, 39.96], [0.08, 10.43, 37.65], [-2.11, 7.3, 37.69], [0.43, 7.71, 37.25], [0.43, 2.27, 37.26], [0.79, 4.99, 36.86], [-2.11, 2.68, 36.83], [-0.01, 8.02, 34.55], [0.73, 1.83, 34.55], [-1.94, 5.08, 34.55], [3.11, 5.19, 34.55], [-2.11, 2.67, 32.27], [0.79, 4.99, 32.24], [0.45, 2.26, 31.98], [0.43, 7.72, 31.82], [-2.14, 7.44, 31.41], [0.17, 10.52, 31.48], [0.73, 7.42, 29.19], [0.23, 2.66, 28.64], [-2.1, 4.86, 29.52], [2.79, 4.93, 29.47], [3.45, 5.09, 26.38], [-2.65, 5.44, 26.43], [0.3, 1.21, 26.29]], "relaxed_positions_A": [[-0.12, 10.13, 7.49], [-2.66, 6.17, 7.49], [3.16, 4.48, 7.31], [0.62, 0.95, 7.31], [2.54, 3.6, 8.82], [0.0, 7.27, 8.82], [0.66, 3.59, 8.84], [-1.88, 7.28, 8.84], [-0.0, 9.96, 10.44], [-2.55, 6.34, 10.44], [3.12, 4.48, 10.42], [0.58, 0.95, 10.42], [2.54, 3.62, 11.99], [-0.0, 7.25, 11.99], [0.65, 3.58, 11.99], [-1.89, 7.29, 11.99], [-0.0, 9.95, 13.56], [-2.55, 6.35, 13.56], [3.12, 4.49, 13.56], [0.58, 0.94, 13.56], [2.54, 3.62, 15.13], [-0.0, 7.25, 15.13], [0.66, 3.58, 15.13], [-1.89, 7.29, 15.13], [-0.0, 9.95, 16.7], [-2.55, 6.35, 16.7], [3.12, 4.49, 16.7], [0.58, 0.94, 16.7], [2.54, 3.62, 18.27], [-0.0, 7.25, 18.27], [0.66, 3.58, 18.27], [-1.89, 7.29, 18.27], [0.01, 9.96, 19.85], [-2.55, 6.35, 19.84], [3.14, 4.5, 19.82], [0.58, 0.95, 19.86], [2.55, 3.61, 21.35], [0.0, 7.26, 21.42], [0.66, 3.6, 21.42], [-1.89, 7.27, 21.41], [0.02, 9.98, 23.05], [-2.56, 6.3, 23.0], [3.15, 4.47, 22.94], [0.58, 0.96, 23.07], [2.36, 3.34, 24.15], [-0.03, 7.34, 24.53], [0.66, 3.63, 24.57], [-1.86, 7.26, 24.55], [-0.12, 4.7, 7.49], [2.42, 6.17, 7.49], [-1.93, 4.48, 7.31], [0.62, 6.38, 7.31], [-2.54, 3.6, 8.82], [0.0, 1.84, 8.82], [0.66, 9.02, 8.84], [3.2, 7.28, 8.84], [-0.0, 4.53, 10.44], [2.54, 6.34, 10.44], [-1.97, 4.48, 10.42], [0.58, 6.39, 10.42], [-2.55, 3.62, 11.99], [-0.0, 1.82, 11.99], [0.65, 9.02, 11.99], [3.19, 7.29, 11.99], [-0.0, 4.52, 13.56], [2.54, 6.35, 13.56], [-1.96, 4.49, 13.56], [0.58, 6.38, 13.56], [-2.54, 3.62, 15.13], [-0.0, 1.82, 15.13], [0.66, 9.02, 15.13], [3.2, 7.29, 15.13], [-0.0, 4.52, 16.7], [2.54, 6.35, 16.7], [-1.96, 4.49, 16.7], [0.58, 6.38, 16.7], [-2.54, 3.62, 18.27], [-0.0, 1.82, 18.27], [0.66, 9.02, 18.27], [3.2, 7.29, 18.27], [0.0, 4.52, 19.85], [2.55, 6.35, 19.84], [-1.95, 4.5, 19.83], [0.59, 6.38, 19.85], [-2.54, 3.61, 21.36], [0.01, 1.82, 21.46], [0.66, 9.03, 21.43], [3.2, 7.27, 21.42], [0.0, 4.53, 23.04], [2.55, 6.31, 23.0], [-1.96, 4.47, 22.96], [0.59, 6.39, 23.0], [-2.67, 3.33, 24.22], [-0.03, 1.92, 24.72], [0.68, 9.05, 24.61], [3.21, 7.21, 24.57], [0.58, 1.8, 53.21], [-2.24, 7.4, 53.04], [0.05, 10.45, 53.07], [0.89, 7.22, 50.78], [-0.13, 2.85, 51.07], [-2.53, 4.98, 50.84], [2.83, 4.63, 50.77], [0.04, 10.43, 48.54], [-2.22, 7.34, 48.61], [0.41, 7.58, 48.22], [0.33, 2.25, 48.1], [0.72, 4.93, 47.73], [-2.18, 2.63, 47.7], [-0.07, 7.97, 45.42], [0.67, 1.78, 45.42], [-2.01, 5.02, 45.42], [3.04, 5.14, 45.42], [-2.18, 2.62, 43.14], [0.73, 4.93, 43.11], [0.37, 2.22, 42.71], [0.37, 7.65, 42.71], [-2.18, 7.25, 42.28], [0.02, 10.38, 42.32], [0.8, 7.33, 40.0], [0.07, 2.66, 40.0], [-2.35, 4.85, 40.0], [2.79, 4.74, 40.01], [0.01, 10.38, 37.69], [-2.18, 7.25, 37.73], [0.37, 7.65, 37.3], [0.37, 2.22, 37.3], [0.72, 4.93, 36.9], [-2.18, 2.63, 36.87], [-0.07, 7.97, 34.59], [0.67, 1.78, 34.59], [-2.01, 5.02, 34.59], [3.04, 5.14, 34.59], [-2.18, 2.62, 32.31], [0.73, 4.93, 32.28], [0.39, 2.22, 31.91], [0.39, 7.67, 31.86], [-2.17, 7.43, 31.47], [0.15, 10.46, 31.58], [0.68, 7.44, 29.21], [0.19, 2.55, 28.84], [-2.13, 4.78, 29.64], [2.79, 4.9, 29.52], [3.47, 5.12, 26.48], [-2.54, 5.57, 26.61], [0.35, 1.25, 26.31]], "largest_force_eV_per_A": 0.07}, "notes_on_the_results": {"warnings": ["Alone, the slab of Ba₃GeO has states deep in its gap, as a face that isn't fully reconstructed does. Its bare levels, the dipole and the work may therefore be far from a real surface's, and so may the line-up where the crystals hardly bond.", "The joined cell has next to no gap in r²SCAN, so the offsets depend on how the states there are filled.", "The joined cell has rearranged, moving an atom of Ba in Ba₃GeO by 1.7 Å, and another search could end elsewhere."]}, "run_times": ["structure search with the learned potential PET-MAD and D3 (146 atoms): 251 s on 16 vCPUs (Intel Xeon).", "r²SCAN+rVV10 potentials and edges of a bulk crystal in our DFT code, 2 runs (8 to 20 atoms): 5 to 20 s each on 16 vCPUs (AMD EPYC, Intel Xeon).", "HSE06 band edges of a bulk crystal in our DFT code (8 atoms): 7 s on 16 vCPUs (AMD EPYC).", "HSE06 band edges of a bulk crystal in our DFT code (20 atoms): 7 s on 60 vCPUs (AMD EPYC).", "r²SCAN+rVV10 relaxation of a slab in our DFT code, 5 runs (50 to 146 atoms): 43 to 891 s each on 16 vCPUs (Intel Xeon).", "r²SCAN+rVV10 single point of a slab in our DFT code, 4 runs (96 to 146 atoms): 47 to 613 s each on 16 vCPUs (Intel Xeon).", "r²SCAN+rVV10 single point of a slab in our DFT code (50 atoms): 200 s on 16 vCPUs (Intel Xeon)."]}